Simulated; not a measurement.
{"formula": "BaAl2(P2O7)2", "space_group": "P-1", "property": "infrared spectrum", "method": {"name": "r²SCAN, from the harmonic vibrations at Γ and the Born charges", "program": "dft", "known_error": "In our tests of r²SCAN on 200 measured infrared and Raman lines of 41 crystals, half of the frequencies were within 1.6% and nine in ten within 7%, soft ones worst, but no intensity was compared with a measurement."}, "notes": ["By symmetry, the optical modes are 30Ag, seen in Raman spectra alone; and 30Au, seen in infrared spectra alone.", "Only a few kinds of bond are examined in naming a mode's motion, so it may also stretch others.", "The lines are at their harmonic, transverse frequencies. Stability away from Γ wasn't calculated. Intensities are areas, averaged over directions and for a mole of the formula as it's written. A relative one has the largest as 100, and is null where symmetry forbids the line. Only the main shares of the kinetic energy are given.", "The remaining notes are on the crystal's structure and ground state.", "The gap in r²SCAN is typically 20 to 30% too narrow, by our tests."], "caution": "Some of these results are doubtful; see the notes after them.", "values": {"infrared_active_lines": 30, "strongest_line_cm-1": 1094, "its_intensity_km_per_mol": 2221, "total_intensity_km_per_mol": 15406, "highest_polar_longitudinal_frequency_cm-1": 1314, "lines": [{"frequency_cm-1": 63, "symmetry": "Au", "relative_intensity": 2, "raman_active": false, "kinetic_energy": "Ba 74%"}, {"frequency_cm-1": 113, "symmetry": "Au", "relative_intensity": 5, "raman_active": false, "kinetic_energy": "Ba 74%, O 17%"}, {"frequency_cm-1": 121, "symmetry": "Ag", "relative_intensity": null, "raman_active": true, "kinetic_energy": "O 68%, P 19%"}, {"frequency_cm-1": 135, "symmetry": "Au", "relative_intensity": 4, "raman_active": false, "kinetic_energy": "Ba 69%, O 19%"}, {"frequency_cm-1": 138, "symmetry": "Ag", "relative_intensity": null, "raman_active": true, "kinetic_energy": "O 70%, P 20%"}, {"frequency_cm-1": 165, "symmetry": "Ag", "relative_intensity": null, "raman_active": true, "kinetic_energy": "O 81%", "motion": "turns P₂O₇ groups"}, {"frequency_cm-1": 198, "symmetry": "Ag", "relative_intensity": null, "raman_active": true, "kinetic_energy": "O 80%, P 19%"}, {"frequency_cm-1": 199, "symmetry": "Ag", "relative_intensity": null, "raman_active": true, "kinetic_energy": "O 83%"}, {"frequency_cm-1": 200, "symmetry": "Au", "relative_intensity": 0, "raman_active": false, "kinetic_energy": "O 92%"}, {"frequency_cm-1": 218, "symmetry": "Au", "relative_intensity": 0, "raman_active": false, "kinetic_energy": "O 80%", "motion": "turns P₂O₇ groups"}, {"frequency_cm-1": 226, "symmetry": "Ag", "relative_intensity": null, "raman_active": true, "kinetic_energy": "O 82%, P 16%", "motion": "turns P₂O₇ groups"}, {"frequency_cm-1": 248, "symmetry": "Au", "relative_intensity": 0, "raman_active": false, "kinetic_energy": "O 80%, P 17%", "motion": "turns P₂O₇ groups"}, {"frequency_cm-1": 258, "symmetry": "Ag", "relative_intensity": null, "raman_active": true, "kinetic_energy": "O 54%, P 28%, Al 17%"}, {"frequency_cm-1": 265, "symmetry": "Au", "relative_intensity": 2, "raman_active": false, "kinetic_energy": "O 75%, P 20%", "motion": "bends P₂O₇ groups"}, {"frequency_cm-1": 289, "symmetry": "Au", "relative_intensity": 2, "raman_active": false, "kinetic_energy": "O 94%", "motion": "bends P₂O₇ groups"}, {"frequency_cm-1": 294, "symmetry": "Ag", "relative_intensity": null, "raman_active": true, "kinetic_energy": "O 70%", "motion": "bends P₂O₇ groups"}, {"frequency_cm-1": 306, "symmetry": "Ag", "relative_intensity": null, "raman_active": true, "kinetic_energy": "O 65%, P 18%, Al 17%"}, {"frequency_cm-1": 310, "symmetry": "Au", "relative_intensity": 4, "raman_active": false, "kinetic_energy": "O 79%", "motion": "bends P₂O₇ groups"}, {"frequency_cm-1": 328, "symmetry": "Au", "relative_intensity": 3, "raman_active": false, "kinetic_energy": "O 87%", "motion": "bends P₂O₇ groups"}, {"frequency_cm-1": 340, "symmetry": "Ag", "relative_intensity": null, "raman_active": true, "kinetic_energy": "O 65%, Al 27%", "motion": "bends P₂O₇ groups"}, {"frequency_cm-1": 353, "symmetry": "Ag", "relative_intensity": null, "raman_active": true, "kinetic_energy": "O 59%, Al 21%, P 20%", "motion": "bends P₂O₇ groups"}, {"frequency_cm-1": 362, "symmetry": "Au", "relative_intensity": 6, "raman_active": false, "kinetic_energy": "O 91%", "motion": "bends P₂O₇ groups"}, {"frequency_cm-1": 362, "symmetry": "Ag", "relative_intensity": null, "raman_active": true, "kinetic_energy": "O 82%", "motion": "bends P₂O₇ groups"}, {"frequency_cm-1": 371, "symmetry": "Au", "relative_intensity": 23, "raman_active": false, "kinetic_energy": "O 69%, Al 23%", "motion": "bends P₂O₇ groups"}, {"frequency_cm-1": 394, "symmetry": "Ag", "relative_intensity": null, "raman_active": true, "kinetic_energy": "O 58%, Al 34%", "motion": "bends P₂O₇ groups"}, {"frequency_cm-1": 400, "symmetry": "Au", "relative_intensity": 46, "raman_active": false, "kinetic_energy": "Al 58%, O 33%"}, {"frequency_cm-1": 421, "symmetry": "Au", "relative_intensity": 35, "raman_active": false, "kinetic_energy": "O 54%, Al 42%"}, {"frequency_cm-1": 437, "symmetry": "Au", "relative_intensity": 16, "raman_active": false, "kinetic_energy": "O 86%", "motion": "bends P₂O₇ groups"}, {"frequency_cm-1": 448, "symmetry": "Ag", "relative_intensity": null, "raman_active": true, "kinetic_energy": "O 62%, Al 33%", "motion": "stretches Al–O"}, {"frequency_cm-1": 453, "symmetry": "Au", "relative_intensity": 29, "raman_active": false, "kinetic_energy": "O 76%, Al 20%", "motion": "bends P₂O₇ groups"}, {"frequency_cm-1": 460, "symmetry": "Ag", "relative_intensity": null, "raman_active": true, "kinetic_energy": "O 83%", "motion": "bends P₂O₇ groups"}, {"frequency_cm-1": 466, "symmetry": "Ag", "relative_intensity": null, "raman_active": true, "kinetic_energy": "O 82%", "motion": "bends P₂O₇ groups"}, {"frequency_cm-1": 512, "symmetry": "Au", "relative_intensity": 9, "raman_active": false, "kinetic_energy": "O 50%, P 32%, Al 17%", "motion": "bends P₂O₇ groups"}, {"frequency_cm-1": 539, "symmetry": "Au", "relative_intensity": 12, "raman_active": false, "kinetic_energy": "O 65%, Al 21%", "motion": "bends P₂O₇ groups"}, {"frequency_cm-1": 544, "symmetry": "Ag", "relative_intensity": null, "raman_active": true, "kinetic_energy": "O 68%, Al 22%", "motion": "bends P₂O₇ groups"}, {"frequency_cm-1": 550, "symmetry": "Ag", "relative_intensity": null, "raman_active": true, "kinetic_energy": "O 68%, P 20%", "motion": "bends P₂O₇ groups"}, {"frequency_cm-1": 567, "symmetry": "Au", "relative_intensity": 40, "raman_active": false, "kinetic_energy": "O 59%, P 28%", "motion": "bends P₂O₇ groups"}, {"frequency_cm-1": 574, "symmetry": "Ag", "relative_intensity": null, "raman_active": true, "kinetic_energy": "O 63%, P 30%", "motion": "bends P₂O₇ groups"}, {"frequency_cm-1": 585, "symmetry": "Ag", "relative_intensity": null, "raman_active": true, "kinetic_energy": "O 71%, P 23%", "motion": "bends P₂O₇ groups"}, {"frequency_cm-1": 593, "symmetry": "Au", "relative_intensity": 17, "raman_active": false, "kinetic_energy": "O 66%, P 30%", "motion": "bends P₂O₇ groups"}, {"frequency_cm-1": 610, "symmetry": "Au", "relative_intensity": 10, "raman_active": false, "kinetic_energy": "O 70%, P 23%", "motion": "bends P₂O₇ groups"}, {"frequency_cm-1": 629, "symmetry": "Ag", "relative_intensity": null, "raman_active": true, "kinetic_energy": "O 76%", "motion": "bends P₂O₇ groups"}, {"frequency_cm-1": 643, "symmetry": "Au", "relative_intensity": 3, "raman_active": false, "kinetic_energy": "O 69%, P 24%", "motion": "bends P₂O₇ groups"}, {"frequency_cm-1": 650, "symmetry": "Ag", "relative_intensity": null, "raman_active": true, "kinetic_energy": "O 65%, P 24%", "motion": "bends P₂O₇ groups"}, {"frequency_cm-1": 777, "symmetry": "Au", "relative_intensity": 18, "raman_active": false, "kinetic_energy": "O 51%, P 49%", "motion": "stretches P–O symmetrically"}, {"frequency_cm-1": 792, "symmetry": "Ag", "relative_intensity": null, "raman_active": true, "kinetic_energy": "O 53%, P 47%", "motion": "stretches P–O symmetrically"}, {"frequency_cm-1": 935, "symmetry": "Ag", "relative_intensity": null, "raman_active": true, "kinetic_energy": "O 76%, P 23%", "motion": "stretches P–O antisymmetrically"}, {"frequency_cm-1": 936, "symmetry": "Au", "relative_intensity": 91, "raman_active": false, "kinetic_energy": "O 77%, P 23%", "motion": "stretches P–O antisymmetrically"}, {"frequency_cm-1": 1026, "symmetry": "Au", "relative_intensity": 5, "raman_active": false, "kinetic_energy": "O 92%", "motion": "stretches P–O"}, {"frequency_cm-1": 1029, "symmetry": "Ag", "relative_intensity": null, "raman_active": true, "kinetic_energy": "O 95%", "motion": "stretches P–O"}, {"frequency_cm-1": 1053, "symmetry": "Au", "relative_intensity": 46, "raman_active": false, "kinetic_energy": "O 76%, P 24%", "motion": "stretches P–O"}, {"frequency_cm-1": 1067, "symmetry": "Ag", "relative_intensity": null, "raman_active": true, "kinetic_energy": "O 66%, P 33%", "motion": "stretches P–O"}, {"frequency_cm-1": 1094, "symmetry": "Au", "relative_intensity": 100, "raman_active": false, "kinetic_energy": "O 65%, P 35%", "motion": "stretches P–O antisymmetrically"}, {"frequency_cm-1": 1102, "symmetry": "Ag", "relative_intensity": null, "raman_active": true, "kinetic_energy": "O 59%, P 41%", "motion": "stretches P–O antisymmetrically"}, {"frequency_cm-1": 1128, "symmetry": "Au", "relative_intensity": 56, "raman_active": false, "kinetic_energy": "O 61%, P 39%", "motion": "stretches P–O antisymmetrically"}, {"frequency_cm-1": 1131, "symmetry": "Ag", "relative_intensity": null, "raman_active": true, "kinetic_energy": "O 72%, P 28%", "motion": "stretches P–O"}, {"frequency_cm-1": 1149, "symmetry": "Ag", "relative_intensity": null, "raman_active": true, "kinetic_energy": "O 62%, P 38%", "motion": "stretches P–O antisymmetrically"}, {"frequency_cm-1": 1171, "symmetry": "Au", "relative_intensity": 65, "raman_active": false, "kinetic_energy": "O 63%, P 36%", "motion": "stretches P–O antisymmetrically"}, {"frequency_cm-1": 1216, "symmetry": "Ag", "relative_intensity": null, "raman_active": true, "kinetic_energy": "O 61%, P 39%", "motion": "stretches P–O antisymmetrically"}, {"frequency_cm-1": 1263, "symmetry": "Au", "relative_intensity": 44, "raman_active": false, "kinetic_energy": "O 64%, P 36%", "motion": "stretches P–O antisymmetrically"}]}, "structure": {"cell": {"a": 6.041, "b": 6.088, "c": 7.778, "alpha": 96.59, "beta": 102.3, "gamma": 104.67}, "sites": [["Ba", "1a", 0, 0, 0], ["Al", "2i", 0.3775, 0.6907, 0.2293], ["P", "2i", 0.1808, 0.4648, 0.8073], ["P", "2i", 0.4881, 0.2444, 0.3372], ["O", "2i", 0.0747, 0.6762, 0.2627], ["O", "2i", 0.2259, 0.6382, 0.9772], ["O", "2i", 0.2464, 0.6144, 0.6593], ["O", "2i", 0.3238, 0.3692, 0.2371], ["O", "2i", 0.3328, 0.3001, 0.8288], ["O", "2i", 0.4293, 0.0077, 0.2225], ["O", "2i", 0.4789, 0.2409, 0.5271]], "relaxed_in": "r²SCAN", "starting_structure": "a guess, made by putting other elements into another crystal's structure, and relaxing or resizing it with learned potentials"}, "ground_state": {"method": "r²SCAN", "program": "dft", "energy_above_hull_meV_per_atom": 0, "magnetic_order": "none"}, "notes_on_the_results": {"notes": ["The second strongest line, at 936 cm⁻¹, is 91% as strong as the strongest, so a small error could make them change places.", "The Born charges, as means over directions and each element's atoms, are 2.67 for Ba, 3.34 for Al, 3.45 for P and −1.65 for O. A line's dipole needn't follow from the mean Born charges, since their principal values run from 2.05 to 3.05 for Ba and from −2.95 to −0.88 for O."]}, "run_times": {"this_property": ["r²SCAN DFPT Γ-point phonons, permittivity and Born charges with their ground state (21 atoms, 45 k-points, further k-points of its own for the field's response): 46 s on 16 vCPUs (AMD EPYC)."]}}